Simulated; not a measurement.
{"material": "amorphous As₅₇Te₃₈.₇Se₄.₃", "family": "chalcogenide glasses", "design": {"Ge": 0, "As": 57, "Sb": 0, "Si": 0, "Ga": 0, "chalcogens": {"Te": 90, "Se": 10}}, "nominal_atomic_percent": {"As": 57, "Te": 38.7, "Se": 4.3}, "method": "One small cell of this glass, which a learned potential quenched from the melt. r²SCAN-D3 in the DFT code relaxed the atoms without spin, in a cell whose volume the potential had set, and HSE06 was run on the result. A gap lies between a cell's highest filled and lowest empty levels at Γ. The gap without tail states leaves about four orbitals per hundred atoms out of each band. The formation energy is from the elements' crystals, with no correction. The quench is many orders of magnitude faster than any real melt's, and the glass has no hydrogen or pores, so a deposited film may be denser or lighter. This composition may crystallise or unmix when it is really melted. In tests r²SCAN-D3 lowered the potential's resting cells by 20 to 75 meV/atom, so the potential's structures are approximate.", "check_against_measurements": "None of these values has been checked against measurements.", "atoms_in_the_cell": {"As": 46, "Se": 3, "Te": 31}, "shows_crystalline_order": false, "formation_energy_ev_per_atom": 0.124, "r2scan_gap_ev": 0.483, "r2scan_gap_without_tail_states_ev": 1.092, "hse06_gap_ev": 0.683, "hse06_gap_without_tail_states_ev": 1.428, "relaxation": {"converged": true, "steps": 31, "energy_change_ev": -1.953, "largest_force_left_ev_per_angstrom": 0.038}, "structure_from_the_learned_potential": {"cubic_cell_side_angstrom": 13.501, "positions_angstrom": {"As": [[5.467, 11.681, 5.018], [12.608, 2.617, 1.279], [0.503, 1.046, 7.035], [0.109, 8.43, 8.93], [10.381, 9.472, 11.237], [6.597, 3.708, 2.655], [12.34, 7.907, 5.411], [12.215, 7.484, 1.709], [5.18, 9.541, 13.337], [6.359, 11.345, 1.298], [8.456, 12.431, 2.846], [3.571, 6.178, 7.775], [8.048, 13.074, 9.965], [3.367, 2.735, 0.835], [3.997, 8.473, 4.343], [12.572, 9.304, 12.458], [7.232, 2.205, 7.228], [11.174, 0.814, 2.2], [5.17, 5.553, 11.923], [1.006, 5.216, 0.789], [3.75, 13.042, 11.838], [11.123, 11.348, 9.779], [13.006, 6.202, 3.716], [8.277, 3.821, 10.913], [1.95, 4.506, 8.721], [10.766, 5.162, 3.792], [9.985, 7.304, 4.891], [4.291, 9.871, 6.358], [12.745, 6.568, 7.48], [2.298, 4.098, 2.62], [10.204, 12.848, 11.572], [9.05, 11.458, 8.371], [10.271, 3.205, 12.518], [2.029, 0.736, 1.602], [5.48, 1.476, 2.952], [8.462, 3.938, 5.874], [0.261, 0.931, 13.346], [9.081, 1.533, 8.796], [8.627, 2.72, 3.701], [0.731, 2.226, 3.114], [7.412, 0.618, 4.286], [6.322, 7.537, 4.625], [4.275, 11.375, 10.01], [13.436, 7.312, 11.168], [12.229, 12.627, 0.709], [4.763, 5.938, 0.876]], "Se": [[2.009, 3.77, 12.61], [9.274, 10.897, 12.825], [4.457, 11.462, 2.791]], "Te": [[1.474, 0.739, 9.47], [2.388, 6.734, 5.485], [6.0, 13.404, 13.188], [6.199, 3.141, 12.379], [3.672, 2.57, 9.179], [6.182, 9.779, 10.926], [6.595, 7.778, 1.263], [6.237, 4.156, 8.62], [11.079, 3.605, 6.1], [10.386, 5.734, 1.029], [4.134, 2.115, 5.129], [7.645, 6.332, 11.529], [9.136, 1.345, 0.566], [11.158, 6.028, 10.931], [5.608, 13.008, 8.467], [5.566, 4.898, 4.786], [11.619, 1.817, 10.726], [2.72, 8.169, 9.28], [2.555, 7.379, 0.668], [10.09, 13.406, 6.949], [0.701, 10.9, 6.421], [0.259, 11.337, 2.432], [2.433, 13.177, 5.803], [10.326, 6.966, 8.439], [10.16, 8.813, 2.74], [12.223, 11.802, 4.726], [2.454, 11.229, 13.248], [1.083, 3.553, 6.42], [6.345, 8.404, 7.138], [7.848, 10.546, 4.584], [0.445, 11.182, 11.217]]}}, "structure_relaxed_by_dft": {"cubic_cell_side_angstrom": 13.501, "positions_angstrom": {"As": [[5.324, 11.849, 5.88], [12.515, 2.095, 0.812], [0.567, 0.7, 6.826], [0.054, 8.118, 8.74], [10.773, 9.506, 11.227], [6.629, 4.048, 2.839], [12.26, 7.77, 5.338], [11.661, 7.77, 1.597], [5.667, 9.681, 13.476], [5.814, 11.635, 1.546], [7.833, 12.361, 2.942], [3.434, 5.963, 7.756], [8.623, 13.472, 10.239], [3.101, 2.946, 0.693], [4.053, 8.527, 4.616], [13.052, 9.146, 12.191], [7.477, 2.143, 7.456], [11.202, 0.281, 1.875], [4.963, 5.75, 12.083], [0.825, 5.562, 0.605], [3.981, 12.855, 11.427], [11.404, 11.38, 9.635], [12.629, 6.265, 3.389], [7.989, 4.257, 10.882], [1.806, 4.216, 8.539], [10.39, 5.222, 3.64], [9.795, 7.37, 4.938], [4.221, 9.774, 6.776], [12.591, 6.218, 7.291], [1.963, 4.352, 2.447], [10.82, 13.026, 11.362], [9.1, 11.625, 8.627], [10.603, 2.94, 12.736], [1.917, 0.996, 1.744], [5.108, 2.023, 2.908], [8.655, 3.614, 5.824], [0.603, 0.457, 13.177], [9.608, 1.712, 8.653], [8.495, 2.55, 3.603], [0.327, 2.54, 2.902], [6.825, 0.771, 4.247], [6.425, 7.615, 4.951], [4.986, 11.0, 10.119], [13.494, 7.0, 10.926], [12.447, 12.136, 0.45], [4.619, 6.203, 1.013]], "Se": [[1.632, 3.939, 12.487], [9.827, 10.48, 13.203], [3.883, 11.42, 2.709]], "Te": [[1.55, 0.666, 9.258], [2.37, 6.679, 5.469], [5.651, 0.129, 13.304], [6.161, 3.453, 12.625], [3.676, 2.442, 9.057], [7.317, 10.531, 11.623], [6.622, 7.808, 1.58], [6.561, 4.336, 8.652], [11.289, 3.521, 6.324], [10.014, 5.774, 1.073], [4.066, 2.272, 5.328], [7.357, 6.762, 11.416], [9.213, 0.936, 0.27], [11.03, 5.936, 10.883], [5.894, 12.739, 8.35], [5.941, 4.967, 5.266], [12.017, 1.871, 10.817], [2.629, 7.912, 9.302], [2.459, 7.656, 0.653], [9.864, 13.372, 6.772], [0.81, 10.932, 6.351], [0.034, 10.757, 2.424], [2.515, 13.129, 5.448], [10.317, 6.939, 8.39], [9.801, 9.053, 2.966], [12.306, 11.787, 4.695], [2.424, 11.38, 12.952], [1.05, 3.297, 6.133], [6.269, 8.29, 7.546], [7.645, 10.791, 5.012], [0.815, 10.891, 10.688]]}}, "run_times": ["a learned potential's quench at 0.5 K/ps in LAMMPS, 4 melts to a run, 4 runs (400 atoms): 6,192 to 6,253 s each on 4 vCPUs (AMD EPYC).", "a learned potential's quench of 6 small cells in LAMMPS (80 atoms): 255 s on 4 vCPUs (Intel Xeon).", "r²SCAN-D3 relaxation, 6 runs (80 to 81 atoms): 163 to 577 s each on 16 vCPUs (AMD EPYC, Intel Xeon).", "r²SCAN-D3 single point, 6 runs (80 to 81 atoms): 10 to 24 s each on 16 vCPUs (AMD EPYC).", "HSE06 single point, 6 runs (80 to 81 atoms): 35 to 74 s each on 16 vCPUs (AMD EPYC, Intel Xeon)."]}